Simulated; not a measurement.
{"material": "amorphous Si₇₀Al₃₀ oxide", "family": "silicate, aluminate and oxynitride glasses", "design": {"Al": 30, "Mg": 0, "Sr": 0, "La": 0, "Y": 0, "Sc": 0, "Ta": 0, "Ti": 0, "nitrogen": 0}, "nominal_atomic_percent": {"Si": 24.56, "Al": 10.53, "O": 64.91}, "method": "One small cell of this glass, which a learned potential quenched from the melt. r²SCAN in the DFT code relaxed the atoms without spin, in a cell whose volume the potential had set, and HSE06 was run on the result. A gap lies between a cell's highest filled and lowest empty levels at Γ, so tail and defect states count. The formation energy is from the elements' crystals and O₂ and N₂ molecules, with no correction. The quench is many orders of magnitude faster than any real melt's, and the glass has no hydrogen or pores, so a deposited film may be denser or lighter. This composition may crystallise or unmix when it is really melted.", "check_against_measurements": "None of these values has been checked against measurements.", "atoms_in_the_cell": {"Al": 8, "O": 50, "Si": 19}, "shows_crystalline_order": false, "formation_energy_ev_per_atom": -2.961, "r2scan_gap_ev": 5.019, "hse06_gap_ev": 6.141, "relaxation": {"converged": true, "steps": 5, "energy_change_ev": -0.07, "largest_force_left_ev_per_angstrom": 0.037}, "structure_from_the_learned_potential": {"cubic_cell_side_angstrom": 10.343, "positions_angstrom": {"Al": [[7.775, 2.066, 8.787], [5.152, 4.975, 5.569], [9.558, 8.556, 4.653], [8.97, 5.296, 10.245], [6.541, 4.44, 3.374], [1.285, 9.55, 8.636], [1.438, 7.24, 3.344], [6.718, 10.21, 3.912]], "O": [[4.813, 4.833, 3.767], [2.428, 5.817, 3.203], [6.902, 1.511, 0.073], [9.503, 5.042, 1.545], [2.08, 0.223, 5.169], [1.025, 8.272, 4.782], [2.763, 1.405, 2.933], [0.941, 2.476, 4.52], [7.62, 5.767, 3.276], [9.104, 9.0, 6.294], [4.682, 5.828, 1.459], [8.398, 6.998, 0.041], [9.259, 9.431, 1.065], [6.667, 1.295, 4.913], [1.902, 1.969, 0.477], [0.543, 7.425, 0.484], [5.492, 6.605, 5.911], [8.559, 0.638, 8.198], [5.044, 8.747, 7.412], [4.386, 4.923, 9.282], [5.532, 7.217, 9.61], [2.222, 8.283, 2.214], [9.883, 4.634, 4.076], [0.517, 3.235, 9.002], [1.82, 8.798, 7.215], [9.88, 8.86, 8.904], [6.836, 3.306, 2.116], [1.217, 0.88, 8.419], [8.519, 9.696, 3.602], [8.821, 1.565, 1.854], [6.068, 8.947, 4.868], [4.139, 4.226, 6.695], [3.321, 3.685, 1.881], [9.892, 7.119, 3.382], [8.265, 3.426, 10.088], [3.089, 2.76, 8.594], [2.052, 5.146, 8.059], [5.535, 9.768, 9.907], [0.423, 0.271, 3.068], [2.981, 6.912, 10.306], [2.144, 9.351, 10.101], [3.566, 8.324, 5.291], [4.441, 1.444, 0.912], [6.268, 0.025, 2.194], [7.027, 2.641, 7.349], [9.752, 5.459, 8.701], [8.836, 2.578, 5.376], [6.579, 3.921, 5.125], [0.26, 4.161, 6.496], [7.402, 8.639, 8.364]], "Si": [[0.534, 4.55, 8.043], [7.781, 2.559, 1.086], [10.157, 3.463, 5.129], [1.548, 1.107, 3.928], [5.101, 8.154, 5.86], [5.713, 0.487, 0.768], [1.706, 2.154, 9.214], [7.252, 2.525, 5.752], [9.503, 8.14, 0.077], [8.687, 9.436, 7.804], [3.7, 5.09, 2.562], [9.341, 0.093, 2.33], [4.424, 6.23, 10.234], [5.847, 8.591, 8.816], [2.054, 8.042, 0.645], [3.437, 4.279, 8.124], [9.189, 5.633, 2.997], [2.188, 9.034, 5.701], [3.115, 2.121, 1.532]]}}, "structure_relaxed_by_dft": {"cubic_cell_side_angstrom": 10.343, "positions_angstrom": {"Al": [[7.755, 2.064, 8.771], [5.131, 4.956, 5.578], [9.57, 8.558, 4.659], [9.033, 5.318, 10.248], [6.54, 4.463, 3.366], [1.298, 9.572, 8.632], [1.45, 7.247, 3.33], [6.717, 10.205, 3.928]], "O": [[4.805, 4.825, 3.759], [2.414, 5.805, 3.19], [6.9, 1.519, 0.072], [9.523, 5.037, 1.557], [2.024, 0.252, 5.18], [1.039, 8.27, 4.779], [2.788, 1.389, 2.948], [0.927, 2.506, 4.467], [7.604, 5.801, 3.256], [9.103, 9.0, 6.293], [4.677, 5.818, 1.456], [8.403, 6.994, 0.064], [9.264, 9.426, 1.065], [6.653, 1.305, 4.903], [1.893, 1.921, 0.498], [0.54, 7.412, 0.462], [5.422, 6.596, 5.912], [8.525, 0.628, 8.185], [5.03, 8.732, 7.432], [4.395, 4.917, 9.276], [5.53, 7.204, 9.617], [2.214, 8.289, 2.198], [9.841, 4.665, 4.115], [0.531, 3.262, 9.054], [1.833, 8.818, 7.209], [9.883, 8.873, 8.901], [6.873, 3.322, 2.122], [1.185, 0.901, 8.419], [8.535, 9.715, 3.613], [8.825, 1.569, 1.849], [6.12, 8.933, 4.912], [4.152, 4.166, 6.703], [3.32, 3.672, 1.858], [9.893, 7.124, 3.374], [8.277, 3.423, 10.08], [3.08, 2.754, 8.638], [2.071, 5.128, 8.051], [5.554, 9.753, 9.913], [0.435, 0.281, 3.035], [2.972, 6.904, 10.293], [2.152, 9.353, 10.094], [3.584, 8.408, 5.27], [4.436, 1.42, 0.914], [6.274, 0.024, 2.204], [7.019, 2.666, 7.341], [9.776, 5.482, 8.688], [8.83, 2.568, 5.372], [6.593, 3.941, 5.116], [0.264, 4.106, 6.524], [7.4, 8.607, 8.35]], "Si": [[0.555, 4.545, 8.054], [7.785, 2.562, 1.08], [10.146, 3.462, 5.132], [1.536, 1.124, 3.915], [5.095, 8.163, 5.875], [5.724, 0.477, 0.766], [1.694, 2.149, 9.238], [7.248, 2.532, 5.742], [9.504, 8.139, 0.07], [8.678, 9.42, 7.804], [3.695, 5.079, 2.551], [9.342, 0.099, 2.32], [4.413, 6.217, 10.232], [5.851, 8.57, 8.82], [2.048, 8.038, 0.627], [3.448, 4.252, 8.13], [9.176, 5.639, 3.006], [2.184, 9.068, 5.698], [3.111, 2.102, 1.536]]}}, "run_times": ["a learned potential's quench at 7 K/ps in LAMMPS, 4 melts to a run, 4 runs (399 atoms): 3,683 to 3,754 s each on 4 vCPUs (AMD EPYC).", "a learned potential's quench of 6 small cells in LAMMPS (80 atoms): 181 s on 4 vCPUs (AMD EPYC).", "r²SCAN relaxation, 6 runs (77 to 80 atoms): 15 to 82 s each on 16 vCPUs (AMD EPYC, Intel Xeon).", "r²SCAN single point, 6 runs (77 to 80 atoms): 7 to 23 s each on 16 vCPUs (Intel Xeon).", "HSE06 single point, 6 runs (77 to 80 atoms): 16 to 37 s each on 16 vCPUs (Intel Xeon)."]}